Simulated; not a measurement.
{"title": "Ordered monolayers of R–SO₃H (R = butyl) on bare Mo(110)", "method": "Plane-wave PAW DFT in VASP 6.6.1, at 0 K with no vibrations. rev-vdW-DF2 relaxed the structures, and r²SCAN+rVV10, optB88-vdW and BEEF-vdW are single points on those. The three vdW-DFs use VASP's recommended PAW datasets at 500 eV, and r²SCAN+rVV10 harder ones at 600 eV. The single points have real-space projectors, a dipole correction and on a metal a finer mesh of k-points than the relaxations. Smearing is Gaussian, of 0.15 eV on a metal and otherwise 0.03, and energies are extrapolated to none. At each density, rigid molecules with extended chains were packed from random starts, the learned potential PET-MAD-S with D3 relaxed and varied the best of those, and DFT relaxed the lowest few. The free molecule is the lowest of up to four conformers, with its chain extended.", "known_errors": "This kind of calculation missed our marks against measured monolayers, each of which was compared at its measured density, or else at the one with the lowest energy per molecule. For 33 layers the change of work function was off by 0.5 to 0.6 eV (69 to 87%, by the functional), mostly too negative, which is about as poor as guessing one value. Only 8 of those were measured from a clean face, and there rev-vdW-DF2 was off by 0.4 eV (56%). The tilts of 22 were off by 23° (109%), mostly too large. The thicknesses of 13 were off by 18%, and the densities of 18 by 19%, both mostly too small. The energies are unchecked. A second, harder search of 55 random layers found a packing over 0.1 eV lower for 3 of them, by up to 0.3 eV (16%). It moved their changes of work function, which depend strongly on the packing, by about 0.14 eV (12%) on average, and by up to 1.6 eV. Finer k-points moved 16 layers' energies by at most 0.02 eV (0.3% on average). The layer is a perfect crystal with at most three molecules in its cell, on a flat face. So small a cell can space the heads unevenly, which overstates a layer's crowding. A real layer has disordered chains, domains and pinholes, and may rebuild the face, as thiolates do on Cu, Ag and Au by binding adatoms. The search started from the stated form of the head, with acidic protons free to move, so another form may be lower. No barrier to forming the layer, or to its falling apart, was calculated. The energies leave out the entropy that a gas loses on binding, and any solvent, so they don't by themselves say which density forms. ", "face": {"name": "bare Mo(110)", "made": "The slab was cut from the bulk crystal, with 4 atomic layers. The lowest 2 are held at the bulk's places. It keeps the lattice constants of r²SCAN+rVV10, and was relaxed again in each layer's own cell."}, "molecule": {"formula": "C₄H₁₀O₃S", "smiles": "OS(=O)(=O)CCCC", "R": "butyl"}, "equation": "R–SO₃H → RSO₃* + ½ H₂", "notation": "* marks what is on the face, and a negative energy is downhill from the clean face and the gas. A tilt is from the face's normal, and the thickness runs from the clean face's highest atom to each molecule's highest, both other than H, and is averaged over the cell's molecules. The change of work function is that of the vacuum level over the face, against that under the slab.", "layers": [{"molecules_per_nm²": 4.77, "area_per_molecule_Å²": 21.0, "molecules_in_the_cell": 1, "k_points": "9×10", "energy_of_the_equation_per_molecule_eV": {"rev-vdW-DF2": -2.76, "r²SCAN+rVV10": -3.02, "optB88-vdW": -3.0, "BEEF-vdW": -2.29}, "energy_per_area_in_rev-vdW-DF2_eV_per_nm²": -13.2, "change_of_work_function_eV": {"rev-vdW-DF2": -3.09, "r²SCAN+rVV10": -3.18, "optB88-vdW": -3.06, "BEEF-vdW": -2.91}, "work_function_of_the_clean_slab_eV": {"rev-vdW-DF2": 4.83, "r²SCAN+rVV10": 4.76, "optB88-vdW": 4.84, "BEEF-vdW": 4.79}, "tilt_of_each_tail_degrees": [40], "thickness_Å": 7.2, "gauche_bonds_within_the_cell's_tails": 0, "each_molecule's_bonds_to_the_face_Å": ["O–Mo 2.23, O–Mo 2.24, O–Mo 2.25"], "packings_relaxed_with_the_potential": 64, "DFT's_other_packings_above_it_eV_per_molecule": [0.1, 0.19]}, {"molecules_per_nm²": 4.09, "area_per_molecule_Å²": 24.5, "molecules_in_the_cell": 2, "k_points": "5×8", "energy_of_the_equation_per_molecule_eV": {"rev-vdW-DF2": -2.77, "r²SCAN+rVV10": -3.0, "optB88-vdW": -3.0, "BEEF-vdW": -2.4}, "energy_per_area_in_rev-vdW-DF2_eV_per_nm²": -11.3, "change_of_work_function_eV": {"rev-vdW-DF2": -2.94, "r²SCAN+rVV10": -3.04, "optB88-vdW": -2.91, "BEEF-vdW": -2.75}, "work_function_of_the_clean_slab_eV": {"rev-vdW-DF2": 4.84, "r²SCAN+rVV10": 4.77, "optB88-vdW": 4.85, "BEEF-vdW": 4.79}, "tilt_of_each_tail_degrees": [43, 42], "thickness_Å": 7.1, "gauche_bonds_within_the_cell's_tails": 0, "each_molecule's_bonds_to_the_face_Å": ["O–Mo 2.25, O–Mo 2.26, O–Mo 2.27", "O–Mo 2.22, O–Mo 2.27, O–Mo 2.27"], "packings_relaxed_with_the_potential": 78, "DFT's_other_packings_above_it_eV_per_molecule": [0.09, 0.09]}, {"molecules_per_nm²": 3.58, "area_per_molecule_Å²": 28.0, "molecules_in_the_cell": 1, "k_points": "8×8", "energy_of_the_equation_per_molecule_eV": {"rev-vdW-DF2": -2.73, "r²SCAN+rVV10": -2.96, "optB88-vdW": -2.96, "BEEF-vdW": -2.33}, "energy_per_area_in_rev-vdW-DF2_eV_per_nm²": -9.8, "change_of_work_function_eV": {"rev-vdW-DF2": -2.65, "r²SCAN+rVV10": -2.76, "optB88-vdW": -2.63, "BEEF-vdW": -2.49}, "work_function_of_the_clean_slab_eV": {"rev-vdW-DF2": 4.86, "r²SCAN+rVV10": 4.76, "optB88-vdW": 4.85, "BEEF-vdW": 4.79}, "tilt_of_each_tail_degrees": [67], "thickness_Å": 6.1, "gauche_bonds_within_the_cell's_tails": 0, "each_molecule's_bonds_to_the_face_Å": ["O–Mo 2.24, O–Mo 2.25, O–Mo 2.29"], "packings_relaxed_with_the_potential": 78, "DFT's_other_packings_above_it_eV_per_molecule": [0.03, 0.06]}], "between_the_densities": {"molecules_per_nm²_with_the_lowest_energy_per_molecule": {"rev-vdW-DF2": 4.09, "r²SCAN+rVV10": 4.77, "optB88-vdW": 4.77, "BEEF-vdW": 4.09}, "one_density_is_within_0.05_eV_of_the_lowest_in_every_method": true, "energy_of_each_added_molecule_eV": {"from 3.58 to 4.09 per nm²": {"rev-vdW-DF2": -3.0, "r²SCAN+rVV10": -3.3, "optB88-vdW": -3.3, "BEEF-vdW": -2.9}, "from 4.09 to 4.77 per nm²": {"rev-vdW-DF2": -2.7, "r²SCAN+rVV10": -3.1, "optB88-vdW": -3.0, "BEEF-vdW": -1.6}}, "note": "An added molecule's energy is a small difference between two layers, which magnifies their errors several times."}, "structure_of_one_layer": {"molecules_per_nm²": 4.77, "cell_Å": [[0.908, 5.134, 0.0], [-3.63, 2.567, 0.0], [0.0, 0.0, 36.0]], "atoms_Å": ["Mo -2.72 3.85 1.00 held", "Mo -1.82 5.13 3.22 held", "Mo -1.81 1.29 5.44", "Mo -0.91 2.58 7.62", "Mo 0.00 3.85 1.00 held", "Mo 0.00 0.00 3.22 held", "Mo -2.72 3.85 5.44", "Mo -1.80 5.12 7.60", "Mo -1.82 1.28 1.00 held", "Mo -0.91 2.57 3.22 held", "Mo 0.00 3.85 5.46", "Mo -0.01 -0.00 7.62", "O -4.36 5.37 9.85", "S -3.08 6.02 10.23", "O -2.90 7.45 9.84", "O -1.91 5.20 9.85", "C -3.11 6.06 12.01", "C -1.92 6.80 12.62", "C -2.00 6.84 14.14", "C -0.86 7.63 14.78", "H -3.15 5.00 12.33", "H -4.07 6.53 12.27", "H -0.98 6.33 12.28", "H -1.90 7.83 12.20", "H -2.00 5.81 14.54", "H -2.97 7.28 14.45", "H 0.12 7.19 14.52", "H -0.94 7.65 15.87", "H -0.85 8.67 14.42"]}, "run_times": ["rev-vdW-DF2 relaxation of a molecule in VASP, with the learned potential PET-MAD-S choosing the steps, 3 runs (18 atoms): 219 to 421 s each on 32 vCPUs (AMD EPYC, Intel Xeon).", "single points of a molecule in VASP, in rev-vdW-DF2, optB88-vdW, BEEF-vdW (18 atoms): 311 s on 32 vCPUs (AMD EPYC).", "single points of a molecule in VASP, in r²SCAN+rVV10 (18 atoms): 372 s on 32 vCPUs (AMD EPYC).", "rev-vdW-DF2 relaxation of a molecule in VASP, with the learned potential PET-MAD-S choosing the steps (2 atoms): 160 s on 8 vCPUs (AMD EPYC).", "single points of a molecule in VASP, in rev-vdW-DF2, optB88-vdW, BEEF-vdW (2 atoms): 206 s on 8 vCPUs (AMD EPYC).", "single points of a molecule in VASP, in r²SCAN+rVV10 (2 atoms): 183 s on 8 vCPUs (AMD EPYC).", "search over packings with the learned potential PET-MAD-S and D3, 2 runs (29 to 33 atoms): 128 to 408 s each on 16 vCPUs (AMD EPYC, Intel Xeon).", "rev-vdW-DF2 relaxation in VASP, with the learned potential PET-MAD-S choosing the steps, 13 runs (12 to 33 atoms): 546 to 2,884 s each on 16 vCPUs (AMD EPYC, Intel Xeon).", "single points in VASP, in rev-vdW-DF2, optB88-vdW, BEEF-vdW, 7 runs (12 to 33 atoms): 1,733 to 3,594 s each on 16 vCPUs (AMD EPYC, Intel Xeon).", "single points in VASP, in r²SCAN+rVV10, 6 runs (12 to 62 atoms): 1,664 to 7,915 s each on 32 vCPUs (AMD EPYC, Intel Xeon).", "single points in VASP, in rev-vdW-DF2, with spin, 2 runs (29 to 33 atoms): 558 to 807 s each on 16 vCPUs (AMD EPYC).", "search over packings with the learned potential PET-MAD-S and D3 (62 atoms): 631 s on 32 vCPUs (Intel Xeon).", "rev-vdW-DF2 relaxation in VASP, with the learned potential PET-MAD-S choosing the steps, 3 runs (62 atoms): 2,136 to 6,767 s each on 32 vCPUs (AMD EPYC, Intel Xeon).", "single points in VASP, in rev-vdW-DF2, optB88-vdW, BEEF-vdW (62 atoms): 3,591 s on 32 vCPUs (AMD EPYC).", "single points in VASP, in rev-vdW-DF2, with spin (62 atoms): 1,551 s on 32 vCPUs (AMD EPYC)."]}